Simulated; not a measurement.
{"material": "F-43m ZnSe(100) on Pnma LaYO₃(100)", "family": "junctions of semiconductors and insulators", "design": {"substrate": "LaYO3", "film": "ZnSe", "fit": 1}, "method": "One abrupt interface between two stoichiometric slabs in vacuum, at 0 K, with the film strained to the substrate. Indices are on the axes of each space group's standard setting. Each crystal was relaxed beforehand in r²SCAN+rVV10 in VASP. The learned potential PET-MAD ranked its faces and endings, and with D3 chose the arrangement, and but for magnetic metals and some other magnets set the film's thinning and inner displacements and each slab's far face, which DFT holds as they are. r²SCAN+rVV10 in our DFT code (PAW, 480 eV, dipole correction) relaxed up to 6 Å on each side of the interface, and the same atoms of each slab alone, for up to three pairs of endings. The values are those of the pair with the highest work of separation less the cost of its two cuts, which is the potential's less what the bare slabs gain in DFT. Band edges are those of the unstrained bulk crystals in HSE06, plus any spin–orbit shift from r²SCAN in VASP, lined up by the atoms' potentials in each slab's middle, and followed to the interface along any field there.", "check_against_measurements": {"summary": "The valence offsets were compared with published measurements on 103 pairs, whatever face was measured, and the conduction offsets on 40, many of them derived from measured gaps. They were 0.91 and 0.93 eV off (root mean square). Half of the valence offsets were within 0.38 eV, but 19 missed by over 1 eV, and the worst by 3.9 eV. Sorted afterwards, those with a face that is said to be made neutral by a partly filled plane, or with a warning of a field, did no better than predicting no change, and those with a gap of over 6 eV were about 1.2 eV off. The work and the dipole are unchecked. About a fifth of the library was added after this comparison: most of its magnets, ordered alloys and semimetals, every crystal of over 24 atoms, and those with Pr, Nd or a noble gas.", "properties": {"valence offset": {"bar": "missed, with a mean error in a change of 0.92 eV, against a bar of 0.35 and 1.76 for predicting no change", "least_change_taken_as_resolved": "0.95 eV"}, "conduction offset": {"bar": "missed, with a mean error in a change of 0.70 eV, against a bar of 0.35 and 1.42 for predicting no change", "least_change_taken_as_resolved": "0.95 eV"}}}, "known_limit": "Our DFT code often warns that a k-mesh, which is shifted off Γ, lacks the crystal's symmetry. For 107 bulk crystals with that warning, the HSE06 gaps were within 0.1 eV of VASP's. Its effect on the slabs is untested.", "warnings": ["Nothing tests how far the two crystals would react in time, or whether this interface could be grown. Other faces, endings or oxygen contents can give very different values."], "caution": "Some of these results are doubtful; see the notes after them.", "substrate": {"formula": "LaYO3", "space_group": "Pnma", "lattice_lengths_A": [6.075, 8.487, 5.868], "face": "(100)", "cells_in_the_ending": 1, "outer_planes_before_relaxing": "O₂, LaO at 0.8 Å, Y₂ at 1.2 Å, LaO at 1.5 Å", "on_the_relaxed_bare_face": "each element's outermost atom lies at a depth of 0.0 Å for O, 0.6 Å for La and 0.8 Å for Y", "hse06_gap_eV": 6.36, "r2scan_rvv10_gap_without_spin_orbit_coupling_eV": 4.99, "spin_orbit_coupling_included": true, "bare_ionisation_energy_eV": 6.52, "bare_electron_affinity_eV": 0.17}, "film": {"formula": "ZnSe", "space_group": "F-43m", "lattice_lengths_A": [5.645, 5.645, 5.645], "face": "(100)", "cells_in_the_ending": 2, "outer_planes_before_relaxing": "Zn, Se₂ at 1.4 Å, Zn₂ at 2.8 Å", "on_the_relaxed_bare_face": "each element's outermost atom lies at a depth of 0.0 Å for Zn and 0.1 Å for Se", "note": "The lattice lengths are the unstrained crystal's, and the bare levels the strained film's.", "hse06_gap_eV": 2.34, "r2scan_rvv10_gap_without_spin_orbit_coupling_eV": 1.87, "spin_orbit_coupling_included": true, "bare_ionisation_energy_eV": 5.91, "bare_electron_affinity_eV": 3.57}, "fit": "6 cells of ZnSe(100) on 2 of LaYO₃(100), with [010] along [001], in 99.6 Å² and 204 atoms; the film is strained by +4.0% and +0.2% in the plane and −2.3% along its normal", "values": {"valence_offset_eV": 2.03, "conduction_offset_eV": -1.99, "work_of_separation_J_per_m2": 0.92, "shortest_distance_across_A": 1.92, "interface_dipole_eV": 1.41, "alignment": "straddling (type I), with the lower conduction edge in ZnSe and the higher valence edge in ZnSe"}, "standard_errors": {}, "definitions": {"valence_offset_eV": "The film's valence edge less the substrate's.", "conduction_offset_eV": "The film's conduction edge less the substrate's.", "work_of_separation_J_per_m2": "The energy to part the interface into two relaxed slabs, with the film still strained.", "shortest_distance_across_A": "The shortest distance between an atom of the substrate and one of the film.", "interface_dipole_eV": "How far joining raises the film's levels against the substrate's, from where a common vacuum level puts them."}, "search": ["the learned potential PET-MAD, with D3's dispersion, relaxed 32 placings of 2 pairs of endings, and has a work of separation of 0.98 J/m² for this one", "LaYO₃ ends, before relaxing and in one cell of its face, in O₂, LaO at 0.8 Å, Y₂ at 1.2 Å, LaO at 1.5 Å", "ZnSe(100) is made neutral by a partly filled outer plane, and ends, before relaxing and in 2 cells of its face, in Zn, Se₂ at 1.4 Å, Zn₂ at 2.8 Å"], "other_endings": ["in the same DFT with ZnSe ending in Se, Zn₂ at 1.4 Å, Se₂ at 2.8 Å, which ranks 0.50 J/m² behind: valence offset −0.11 eV, conduction offset −4.12 eV, dipole +0.57 eV and work of separation 0.71 J/m², with a bare ionisation energy of 7.20 eV for ZnSe and Zn–O nearest across (its joined cell's furthest atom, of Zn, moved 1.95 Å; less sure, for a rearranged joined cell)"], "bonding": "shortest distance across 1.92 Å (Zn–O, the film's atom first); contacts within 1.17 times their covalent radii and 0.7 Å of both atoms' shortest: Zn–O 3.0 per nm² at 1.92–1.94 Å, Se–La 3.0 per nm² at 3.22–3.65 Å, Se–Y 3.0 per nm² at 3.28–3.60 Å", "structure": {"cell_A": [[5.868, 0.0, 0.0], [0.0, 16.974, 0.0], [0.0, 0.0, 50.4]], "symbols": "O O O La Y Y La O O O O O O La Y Y La O O O O O O La Y Y La O O O O O O La Y Y La O O O O O O La Y Y La O O O O O O La Y Y La O O O O O O La Y Y La O O O O O O La Y Y La O O O O O O La Y Y La O O O O O O La Y Y La O O O O O O La Y Y La O O O O O O La Y Y La O O O Zn Se Se Zn Zn Se Se Zn Zn Se Se Zn Zn Se Se Zn Zn Se Se Zn Zn Se Se Zn Zn Se Se Zn Zn Se Se Zn Zn Se Se Zn Zn Se Se Zn Zn Se Se Zn Zn Se Se Zn Zn Se Se Zn Zn Se Se Zn Zn Se Se Zn Zn Se Se Zn Zn Se Se Zn Zn Se Se Zn Zn Se Se Zn Zn Se Se Zn Zn Se Se Zn", "substrate_atoms": 120, "positions_from_the_learned_potential_A": [[5.12, 4.11, 7.24], [5.12, 0.13, 7.23], [2.28, 2.12, 7.7], [5.82, 6.36, 7.89], [3.1, 0.1, 8.1], [3.1, 4.14, 8.1], [0.06, 2.12, 8.19], [3.57, 6.36, 8.31], [1.27, 4.88, 9.26], [1.27, 7.86, 9.26], [4.01, 3.69, 9.97], [4.01, 0.55, 9.97], [0.77, 2.12, 10.65], [2.8, 6.37, 10.73], [0.03, 0.01, 11.05], [0.03, 4.23, 11.05], [3.02, 2.12, 11.41], [5.15, 6.37, 11.35], [1.81, 4.83, 12.25], [1.81, 7.9, 12.25], [4.74, 3.66, 12.93], [4.74, 0.59, 12.93], [2.17, 2.12, 13.75], [0.09, 6.37, 13.81], [2.93, 0.0, 14.11], [2.93, 4.24, 14.11], [5.77, 2.12, 14.41], [3.7, 6.37, 14.48], [1.13, 4.83, 15.29], [1.13, 7.9, 15.29], [4.06, 3.66, 15.97], [4.06, 0.59, 15.97], [0.76, 2.12, 16.79], [2.84, 6.37, 16.85], [0.0, 0.0, 17.15], [0.0, 4.24, 17.15], [3.03, 2.12, 17.45], [5.1, 6.37, 17.51], [1.81, 4.83, 18.33], [1.81, 7.9, 18.33], [4.74, 3.66, 19.01], [4.74, 0.59, 19.01], [2.19, 2.12, 19.82], [0.06, 6.39, 19.89], [2.95, 0.02, 20.22], [2.92, 4.22, 20.17], [5.77, 2.12, 20.48], [3.64, 6.35, 20.47], [1.0, 4.74, 21.27], [1.11, 7.93, 21.34], [3.99, 3.66, 22.09], [4.11, 0.71, 22.08], [0.69, 2.17, 22.85], [2.9, 6.42, 22.8], [0.07, 16.94, 23.14], [5.85, 4.35, 23.14], [2.84, 2.22, 23.5], [5.11, 6.38, 23.29], [1.92, 4.61, 24.07], [2.21, 8.29, 23.87], [5.12, 12.59, 7.24], [5.12, 8.62, 7.23], [2.28, 10.61, 7.7], [5.82, 14.85, 7.89], [3.1, 8.58, 8.1], [3.1, 12.63, 8.1], [0.06, 10.61, 8.19], [3.57, 14.85, 8.31], [1.27, 13.36, 9.26], [1.27, 16.34, 9.26], [4.01, 12.18, 9.97], [4.01, 9.03, 9.97], [0.77, 10.61, 10.65], [2.8, 14.85, 10.73], [0.03, 8.5, 11.05], [0.03, 12.72, 11.05], [3.02, 10.61, 11.41], [5.15, 14.85, 11.35], [1.81, 13.32, 12.25], [1.81, 16.39, 12.25], [4.74, 12.14, 12.93], [4.74, 9.07, 12.93], [2.17, 10.61, 13.75], [0.09, 14.85, 13.81], [2.93, 8.49, 14.11], [2.93, 12.73, 14.11], [5.77, 10.61, 14.41], [3.7, 14.85, 14.48], [1.13, 13.32, 15.29], [1.13, 16.39, 15.29], [4.06, 12.14, 15.97], [4.06, 9.07, 15.97], [0.76, 10.61, 16.79], [2.84, 14.85, 16.85], [0.0, 8.49, 17.15], [0.0, 12.73, 17.15], [3.03, 10.61, 17.45], [5.1, 14.85, 17.51], [1.81, 13.32, 18.33], [1.81, 16.39, 18.33], [4.74, 12.14, 19.01], [4.74, 9.07, 19.01], [2.23, 10.63, 19.98], [0.1, 14.85, 19.92], [2.94, 8.48, 20.14], [2.98, 12.76, 20.2], [5.74, 10.58, 20.56], [3.7, 14.89, 20.63], [1.24, 13.37, 21.48], [0.98, 16.57, 21.23], [4.29, 12.15, 21.99], [4.27, 9.05, 21.92], [0.62, 10.59, 22.99], [3.05, 14.76, 23.03], [0.12, 8.38, 23.32], [0.18, 12.78, 23.3], [2.94, 10.46, 23.22], [5.27, 14.87, 23.39], [2.36, 12.74, 24.11], [2.13, 16.79, 23.96], [2.03, 14.12, 43.17], [0.42, 12.55, 43.07], [3.64, 10.03, 43.07], [4.96, 8.46, 41.65], [2.03, 11.29, 41.63], [3.49, 12.71, 40.24], [0.57, 9.86, 40.24], [2.03, 14.12, 38.86], [4.97, 11.29, 38.86], [0.57, 12.7, 37.48], [3.5, 9.87, 37.48], [4.97, 8.46, 36.1], [2.03, 11.29, 36.1], [3.5, 12.7, 34.73], [0.57, 9.87, 34.73], [2.03, 8.46, 33.35], [4.97, 11.29, 33.35], [0.57, 12.7, 31.97], [3.5, 9.87, 31.97], [4.97, 8.46, 30.57], [2.0, 11.25, 30.61], [3.45, 12.68, 29.27], [0.58, 9.86, 29.18], [2.06, 8.52, 27.7], [4.98, 11.33, 27.89], [0.27, 12.97, 26.53], [3.57, 10.03, 26.33], [2.28, 12.0, 25.9], [2.03, 8.46, 43.17], [0.42, 6.89, 43.07], [3.64, 4.37, 43.07], [4.96, 2.8, 41.65], [2.03, 5.63, 41.63], [3.49, 7.06, 40.24], [0.57, 4.2, 40.24], [2.03, 8.46, 38.86], [4.97, 5.63, 38.86], [0.57, 7.04, 37.48], [3.5, 4.22, 37.48], [4.97, 2.8, 36.1], [2.03, 5.63, 36.1], [3.5, 7.04, 34.73], [0.57, 4.22, 34.73], [2.03, 2.8, 33.35], [4.97, 5.63, 33.35], [0.57, 7.04, 31.97], [3.5, 4.22, 31.97], [4.98, 2.82, 30.58], [2.07, 5.66, 30.58], [3.5, 7.08, 29.14], [0.63, 4.21, 29.2], [2.07, 2.76, 27.82], [5.04, 5.67, 27.85], [0.53, 7.1, 26.39], [3.81, 3.98, 26.48], [1.99, 5.34, 25.84], [2.03, 2.8, 43.17], [0.42, 1.24, 43.07], [3.64, 15.69, 43.07], [4.96, 14.12, 41.65], [2.03, 16.95, 41.63], [3.49, 1.4, 40.24], [0.57, 15.52, 40.24], [2.03, 2.8, 38.86], [4.97, 16.95, 38.86], [0.57, 1.39, 37.48], [3.5, 15.53, 37.48], [4.97, 14.12, 36.1], [2.03, 16.95, 36.1], [3.5, 1.39, 34.73], [0.57, 15.53, 34.73], [2.03, 14.12, 33.35], [4.97, 16.95, 33.35], [0.57, 1.39, 31.97], [3.5, 15.53, 31.97], [4.94, 14.1, 30.61], [2.05, 16.96, 30.63], [3.5, 1.36, 29.23], [0.55, 15.57, 29.3], [1.98, 14.16, 27.96], [4.95, 16.91, 27.87], [0.42, 1.43, 26.37], [3.64, 15.29, 26.55], [2.0, 16.76, 25.88]], "relaxed_positions_A": [[5.12, 4.11, 7.24], [5.12, 0.13, 7.23], [2.28, 2.12, 7.7], [5.82, 6.36, 7.89], [3.1, 0.1, 8.1], [3.1, 4.14, 8.1], [0.06, 2.12, 8.19], [3.57, 6.36, 8.31], [1.27, 4.88, 9.26], [1.27, 7.86, 9.26], [4.01, 3.69, 9.97], [4.01, 0.55, 9.97], [0.77, 2.12, 10.65], [2.8, 6.37, 10.73], [0.03, 0.01, 11.05], [0.03, 4.23, 11.05], [3.02, 2.12, 11.41], [5.15, 6.37, 11.35], [1.81, 4.83, 12.25], [1.81, 7.9, 12.25], [4.74, 3.66, 12.93], [4.74, 0.59, 12.93], [2.17, 2.12, 13.75], [0.09, 6.37, 13.81], [2.93, 0.0, 14.11], [2.93, 4.24, 14.11], [5.77, 2.12, 14.41], [3.7, 6.37, 14.48], [1.13, 4.83, 15.29], [1.13, 7.9, 15.29], [4.06, 3.66, 15.97], [4.06, 0.59, 15.97], [0.76, 2.12, 16.79], [2.84, 6.37, 16.85], [0.0, 0.0, 17.15], [0.0, 4.24, 17.15], [3.03, 2.12, 17.45], [5.1, 6.37, 17.51], [1.81, 4.83, 18.33], [1.81, 7.9, 18.33], [4.74, 3.66, 19.01], [4.74, 0.59, 19.01], [2.19, 2.12, 19.84], [0.06, 6.39, 19.89], [2.95, 0.02, 20.22], [2.92, 4.23, 20.16], [5.77, 2.12, 20.49], [3.64, 6.35, 20.45], [1.02, 4.74, 21.28], [1.11, 7.96, 21.33], [4.01, 3.67, 22.08], [4.12, 0.7, 22.07], [0.68, 2.17, 22.87], [2.91, 6.43, 22.79], [0.08, 16.94, 23.14], [5.86, 4.35, 23.14], [2.85, 2.22, 23.49], [5.13, 6.37, 23.27], [1.93, 4.62, 24.07], [2.22, 8.28, 23.87], [5.12, 12.59, 7.24], [5.12, 8.62, 7.23], [2.28, 10.61, 7.7], [5.82, 14.85, 7.89], [3.1, 8.58, 8.1], [3.1, 12.63, 8.1], [0.06, 10.61, 8.19], [3.57, 14.85, 8.31], [1.27, 13.36, 9.26], [1.27, 16.34, 9.26], [4.01, 12.18, 9.97], [4.01, 9.03, 9.97], [0.77, 10.61, 10.65], [2.8, 14.85, 10.73], [0.03, 8.5, 11.05], [0.03, 12.72, 11.05], [3.02, 10.61, 11.41], [5.15, 14.85, 11.35], [1.81, 13.32, 12.25], [1.81, 16.39, 12.25], [4.74, 12.14, 12.93], [4.74, 9.07, 12.93], [2.17, 10.61, 13.75], [0.09, 14.85, 13.81], [2.93, 8.49, 14.11], [2.93, 12.73, 14.11], [5.77, 10.61, 14.41], [3.7, 14.85, 14.48], [1.13, 13.32, 15.29], [1.13, 16.39, 15.29], [4.06, 12.14, 15.97], [4.06, 9.07, 15.97], [0.76, 10.61, 16.79], [2.84, 14.85, 16.85], [0.0, 8.49, 17.15], [0.0, 12.73, 17.15], [3.03, 10.61, 17.45], [5.1, 14.85, 17.51], [1.81, 13.32, 18.33], [1.81, 16.39, 18.33], [4.74, 12.14, 19.01], [4.74, 9.07, 19.01], [2.23, 10.62, 20.0], [0.1, 14.85, 19.91], [2.94, 8.48, 20.14], [2.98, 12.75, 20.2], [5.75, 10.58, 20.56], [3.7, 14.89, 20.6], [1.23, 13.35, 21.47], [1.0, 16.55, 21.24], [4.29, 12.17, 21.99], [4.26, 9.03, 21.92], [0.61, 10.59, 23.0], [3.04, 14.76, 23.01], [0.13, 8.38, 23.31], [0.17, 12.78, 23.29], [2.93, 10.46, 23.21], [5.27, 14.86, 23.38], [2.36, 12.75, 24.11], [2.13, 16.77, 23.97], [2.03, 14.12, 43.19], [0.43, 12.56, 43.09], [3.64, 10.03, 43.09], [4.96, 8.46, 41.67], [2.03, 11.29, 41.65], [3.5, 12.72, 40.27], [0.57, 9.86, 40.27], [2.03, 14.12, 38.89], [4.97, 11.29, 38.89], [0.57, 12.71, 37.51], [3.5, 9.88, 37.51], [4.97, 8.46, 36.13], [2.03, 11.29, 36.13], [3.5, 12.71, 34.75], [0.57, 9.88, 34.75], [2.03, 8.46, 33.37], [4.97, 11.29, 33.37], [0.57, 12.71, 31.99], [3.5, 9.88, 31.99], [4.97, 8.46, 30.59], [2.0, 11.25, 30.64], [3.45, 12.68, 29.31], [0.58, 9.86, 29.2], [2.05, 8.52, 27.71], [4.97, 11.32, 27.91], [0.27, 12.98, 26.57], [3.55, 10.04, 26.34], [2.28, 12.02, 25.9], [2.03, 8.47, 43.19], [0.43, 6.9, 43.09], [3.64, 4.37, 43.09], [4.96, 2.8, 41.67], [2.03, 5.63, 41.65], [3.5, 7.06, 40.27], [0.57, 4.21, 40.27], [2.03, 8.46, 38.89], [4.97, 5.63, 38.89], [0.57, 7.05, 37.51], [3.5, 4.22, 37.51], [4.97, 2.8, 36.13], [2.03, 5.63, 36.13], [3.5, 7.05, 34.75], [0.57, 4.22, 34.75], [2.03, 2.8, 33.37], [4.97, 5.63, 33.37], [0.57, 7.05, 31.99], [3.5, 4.22, 31.99], [4.98, 2.82, 30.6], [2.07, 5.66, 30.6], [3.5, 7.08, 29.17], [0.63, 4.21, 29.23], [2.07, 2.76, 27.84], [5.03, 5.66, 27.87], [0.53, 7.09, 26.41], [3.8, 3.98, 26.5], [1.99, 5.34, 25.85], [2.03, 2.81, 43.19], [0.43, 1.24, 43.09], [3.64, 15.69, 43.09], [4.96, 14.12, 41.67], [2.03, 16.95, 41.65], [3.5, 1.4, 40.27], [0.57, 15.52, 40.27], [2.03, 2.8, 38.89], [4.97, 16.95, 38.89], [0.57, 1.39, 37.51], [3.5, 15.53, 37.51], [4.97, 14.12, 36.13], [2.03, 16.95, 36.13], [3.5, 1.39, 34.75], [0.57, 15.53, 34.75], [2.03, 14.12, 33.37], [4.97, 16.95, 33.37], [0.57, 1.39, 31.99], [3.5, 15.53, 31.99], [4.94, 14.1, 30.63], [2.05, 16.96, 30.65], [3.5, 1.37, 29.26], [0.55, 15.57, 29.33], [1.98, 14.15, 27.99], [4.95, 16.91, 27.9], [0.42, 1.43, 26.41], [3.64, 15.29, 26.58], [1.99, 16.75, 25.89]], "largest_force_eV_per_A": 0.05}, "notes_on_the_results": {"warnings": ["ZnSe's bare levels, and so the dipole, are those of its partly filled plane, and may be far from a real surface's. So may the line-up, where the crystals hardly bond.", "Alone, the slab of ZnSe has rearranged, moving an atom of Zn by 1.2 Å. Its bare levels are that slab's, and the work is measured against it."]}, "run_times": ["structure search with the learned potential PET-MAD and D3 (204 atoms): 514 s on 16 vCPUs (AMD EPYC).", "r²SCAN+rVV10 potentials and edges of a bulk crystal in our DFT code, 2 runs (2 to 20 atoms): 5 to 8 s each on 16 vCPUs (AMD EPYC, Intel Xeon).", "HSE06 band edges of a bulk crystal in our DFT code (20 atoms): 29 s on 60 vCPUs (AMD EPYC).", "HSE06 band edges of a bulk crystal in our DFT code (2 atoms): 6 s on 16 vCPUs (AMD EPYC).", "r²SCAN+rVV10 relaxation of a slab in our DFT code, 5 runs (84 to 204 atoms): 81 to 4,258 s each on 16 vCPUs (AMD EPYC, Intel Xeon).", "r²SCAN+rVV10 single point of a slab in our DFT code, 5 runs (84 to 204 atoms): 79 to 571 s each on 16 vCPUs (AMD EPYC)."]}